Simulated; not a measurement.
{"property": "wetting of a surface by a metal: the energies of its first pseudomorphic layers", "metal": "Au", "substrate": "monolayer WSe₂", "series": ["Whole layers on monolayer WSe₂, by the metal", "Whole layers of Au, by the substrate"], "slab": "It's one free-standing layer. Its cell has 3 atoms.", "method": "Plane-wave PAW DFT, with a dipole correction, a 15×15 k-mesh and 0.15 eV of Gaussian smearing, from which the energies are extrapolated to none. r²SCAN+rVV10 (cutoff 450 eV) chose the structures. PBEsol (420 eV) and rev-vdW-DF2 (420 eV) relaxed those again wherever they give a value, with no wider search. Each of these has its own lattice constant. In the DFT code each final energy had a search for lower electronic states with collinear spins, which doesn't try every magnetic order. There is no spin–orbit, zero-point or thermal term, and no vibrations were calculated. The free atom is in each method's lowest state, which needn't be the real atom's.", "search": "Each layer has one atom in the face's smallest cell. It was relaxed from several symmetric places on each of the lowest stacks so far. Each method then relaxed the best again from a shifted start with no symmetry, while the other places may be saddles. Structures in which the metal tears the sheet weren't searched for, and can lie lower. The face's smallest cell allows nothing with a longer period, such as a slightly denser or looser layer, a dislocation, a ripple, or an alloy or antiferromagnetic order within a layer, any of which could lie lower. The clean face is unreconstructed too, which favours wetting where the real one reconstructs.", "definitions": "A layer's energy is the best stack's with it less the best without it, for each atom, over the unstrained bulk metal. If the first is negative, a whole layer is lower than large islands on this bare surface, so the metal wets it in equilibrium. If it's positive, this pseudomorphic layer alone doesn't wet.", "known_errors": "This method missed our own mark against measurements. In r²SCAN+rVV10 the first layer's sign gave the observed growth in 29 of 35 pairs, and wrongly said 'wets' in 1 and 'does not wet' in 5, while guessing that metals alone are wetted gets 29. Most of the latter misses are cobalt's. Real growth needn't be in equilibrium, and no nitride or carbide was among those pairs. On twelve of their own faces, metals' layers, which should be zero, were within 0.04 eV of it (about 1% of their cohesive energies). The smallest cell can hold a layer that isn't stable. ", "layers'_energies_over_the_bulk_metal_eV": {"layer 1": {"r²SCAN+rVV10": 1.5, "PBEsol": 1.44, "rev-vdW-DF2": 1.26}, "layer 2": {"r²SCAN+rVV10": 0.15, "PBEsol": 0.14, "rev-vdW-DF2": 0.18}, "layer 3": {"r²SCAN+rVV10": -0.01, "PBEsol": 0.01, "rev-vdW-DF2": -0.02}}, "agreement_on_the_sign": {"layer 1": "all 3 methods agree", "layer 2": "all 3 methods agree", "layer 3": "too close to tell, as a value is within 0.04 eV of zero"}, "first_layer's_change_of_the_surface_energy_J_per_m2": {"r²SCAN+rVV10": 2.55, "PBEsol": 2.49, "rev-vdW-DF2": 2.14}, "first_layer's_binding_against_free_atoms_eV": {"r²SCAN+rVV10": 2.32, "PBEsol": 2.29, "rev-vdW-DF2": 2.11}, "free_atom's_unpaired_electrons": {"r²SCAN+rVV10": 1.0, "PBEsol": 1.0, "rev-vdW-DF2": 1.0}, "bulk_metal_cohesive_energy_eV": {"r²SCAN+rVV10": 3.82, "PBEsol": 3.73, "rev-vdW-DF2": 3.37}, "in_r²SCAN+rVV10": {"surface_cell_ang": [[3.299, 0.0], [1.65, 2.857]], "bulk_metal": "fcc, with a = 4.101 Å", "principal_strains_of_the_layers_percent": {"against its own fcc (111)": [13.8, 13.8]}, "clean_slab": {"highest_filled_and_lowest_empty_level_on_the_mesh_from_the_vacuum_eV": [-5.35, -3.64]}, "with 1 layer": {"neighbours_beneath_from_the_first_layer_up": ["1 Se at 2.81 Å, and straight above Se at a depth of 2.81 Å"], "top_layer's_other_places_over_this_one_eV": {"2 Se at 3.34 Å and 1 Se at 3.65 Å": 0.03}, "bader_charges_from_the_first_layer_up_e": [-0.03], "Hirshfeld_moments_from_the_first_layer_up_muB": [0.0], "top_layer's_d_band_centre_within_-10_to_8_eV_of_the_Fermi_level_eV": -2.42, "work_function_eV": 5.99, "atoms_ang": ["Se 1.650 0.966 1.939", "W 0.000 0.013 3.606", "Se 1.650 0.965 5.274", "Au 1.650 0.913 8.085"]}, "with 2 layers": {"neighbours_beneath_from_the_first_layer_up": ["1 Se at 2.54 Å, and straight above Se at a depth of 2.54 Å", "3 Au at 2.73 Å"], "bader_charges_from_the_first_layer_up_e": [0.02, -0.05], "Hirshfeld_moments_from_the_first_layer_up_muB": [0.0, 0.0], "top_layer's_d_band_centre_within_-10_to_8_eV_of_the_Fermi_level_eV": -3.46, "work_function_eV": 4.73, "atoms_ang": ["Se 1.650 0.944 2.074", "W 0.000 -0.008 3.742", "Se 1.650 0.944 5.408", "Au 1.650 0.946 7.943", "Au 3.299 1.898 9.902"]}, "with 3 layers": {"neighbours_beneath_from_the_first_layer_up": ["1 Se at 2.59 Å, and straight above Se at a depth of 2.59 Å", "1 Au at 2.75 Å and 2 Au at 2.76 Å, and straight above W at a depth of 6.25 Å", "3 Au at 2.75 Å"], "bader_charges_from_the_first_layer_up_e": [-0.03, 0.06, -0.05], "Hirshfeld_moments_from_the_first_layer_up_muB": [0.0, 0.0, 0.0], "top_layer's_d_band_centre_within_-10_to_8_eV_of_the_Fermi_level_eV": -3.28, "work_function_eV": 4.83, "atoms_ang": ["Se 2.145 0.701 1.889", "W 0.495 -0.252 3.555", "Se 2.145 0.701 5.222", "Au 3.794 3.568 7.812", "Au 7.094 5.472 9.802", "Au 10.393 7.376 11.783"]}}, "run_times": ["r²SCAN+rVV10 scan of a sheet's lattice constant in the DFT code (3 atoms): 15 s on 8 vCPUs (AMD EPYC).", "r²SCAN+rVV10 relaxation of a clean slab (3 atoms): 20 s on 16 vCPUs (AMD EPYC).", "r²SCAN+rVV10 relaxation of whole layers, with the search for lower states, in the DFT code, 26 runs (4 to 6 atoms): 48 to 450 s each on 8 vCPUs (AMD EPYC, Intel Xeon).", "r²SCAN+rVV10 relaxation of whole layers from a shifted start, with no symmetry, in the DFT code, 3 runs (4 to 6 atoms): 20 to 30 s each on 8 vCPUs (AMD EPYC).", "PBEsol scan of a sheet's lattice constant in the DFT code (3 atoms): 18 s on 8 vCPUs (AMD EPYC).", "PBEsol relaxation of a clean slab (3 atoms): 4 s on 16 vCPUs (AMD EPYC).", "PBEsol relaxation of whole layers, with the search for lower states, in the DFT code, 3 runs (4 to 6 atoms): 21 to 38 s each on 8 vCPUs (AMD EPYC).", "PBEsol relaxation of whole layers from a shifted start, with no symmetry, in the DFT code, 3 runs (4 to 6 atoms): 16 to 18 s each on 8 vCPUs (AMD EPYC).", "rev-vdW-DF2 scan of a sheet's lattice constant in the DFT code (3 atoms): 22 s on 8 vCPUs (AMD EPYC).", "rev-vdW-DF2 relaxation of a clean slab (3 atoms): 6 s on 16 vCPUs (AMD EPYC).", "rev-vdW-DF2 relaxation of whole layers, with the search for lower states, in the DFT code, 3 runs (4 to 6 atoms): 25 to 51 s each on 8 vCPUs (AMD EPYC).", "rev-vdW-DF2 relaxation of whole layers from a shifted start, with no symmetry, in the DFT code, 3 runs (4 to 6 atoms): 15 to 31 s each on 8 vCPUs (AMD EPYC).", "r²SCAN+rVV10 single point of a clean slab, with the search for lower states, in the DFT code (3 atoms): 19 s on 16 vCPUs (AMD EPYC).", "r²SCAN+rVV10 states of a free atom in the DFT code (1 atoms): 21 s on 8 vCPUs (AMD EPYC).", "r²SCAN+rVV10 relaxation of a bulk metal in the DFT code (1 atoms): 8 s on 8 vCPUs (AMD EPYC).", "PBEsol single point of a clean slab, with the search for lower states, in the DFT code (3 atoms): 12 s on 16 vCPUs (AMD EPYC).", "PBEsol states of a free atom in the DFT code (1 atoms): 10 s on 8 vCPUs (AMD EPYC).", "PBEsol relaxation of a bulk metal in the DFT code (1 atoms): 7 s on 8 vCPUs (AMD EPYC).", "rev-vdW-DF2 single point of a clean slab, with the search for lower states, in the DFT code (3 atoms): 13 s on 16 vCPUs (AMD EPYC).", "rev-vdW-DF2 states of a free atom in the DFT code (1 atoms): 17 s on 8 vCPUs (AMD EPYC).", "rev-vdW-DF2 relaxation of a bulk metal in the DFT code (1 atoms): 7 s on 8 vCPUs (AMD EPYC)."]}